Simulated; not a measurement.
{"solid": "Pd2N", "about": "A crystal that was calculated as a possible film or rival in conductors' atomic layer deposition. It may be unstable, or no solid at these temperatures. It was relaxed from a database's structure, with no shaking. No other forms were searched, so this needn't be the lowest or the usual one.", "method": "Plane-wave PAW DFT, with no Hubbard U or spin–orbit coupling. rev-vdW-DF2 made the structures, and the other functionals are single points on those. Each energy had a search for lower electronic states, and is extrapolated to no smearing. optB88-vdW is close kin to rev-vdW-DF2, so their agreement shows little, and RPBE has no dispersion, which leaves layered and molecular crystals strained or unbound. Every functional's thermal terms come from rev-vdW-DF2's harmonic phonons (by phonopy), at a fixed volume, with no electronic, magnetic or configurational entropy. Melting, sublimation and other changes of phase are ignored.", "lab_check": "This sort of solid hasn't been checked against measurements here.", "formation_in_eV_an_atom": {"from": "solid Pd and N₂ as an ideal gas at 1 bar", "static_energy": {"rev-vdW-DF2": 0.577, "r²SCAN+rVV10": 0.582, "optB88-vdW": 0.576, "RPBE": 0.736}, "agreement_on_that": "The methods agree on the sign, and range over 0.16 eV an atom, or 26% of their mean.", "enthalpy_at_298_K": {"rev-vdW-DF2": 0.568, "r²SCAN+rVV10": 0.573, "optB88-vdW": 0.567, "RPBE": 0.727}, "free_energy_at_200_°C": {"rev-vdW-DF2": 0.655, "r²SCAN+rVV10": 0.66, "optB88-vdW": 0.654, "RPBE": 0.814}, "free_energy_at_300_°C": {"rev-vdW-DF2": 0.672, "r²SCAN+rVV10": 0.677, "optB88-vdW": 0.672, "RPBE": 0.831}, "free_energy_at_400_°C": {"rev-vdW-DF2": 0.689, "r²SCAN+rVV10": 0.694, "optB88-vdW": 0.688, "RPBE": 0.848}}, "in_rev-vdW-DF2": {"space_group": "Pnnm (58)", "volume_in_Å³_an_atom": 12.71, "shortest_distances_in_Å": {"N–N": 2.888, "N–Pd": 2.025, "Pd–Pd": 2.888}, "structure": {"cell": {"a_Å": 4.834, "b_Å": 5.461, "c_Å": 2.888, "alpha": 90.0, "beta": 90.0, "gamma": 90.0}, "fractional_positions": "Pd 0.7704 0.6899 0.0000; Pd 0.2296 0.3101 0.0000; Pd 0.2704 0.8101 0.5000; Pd 0.7296 0.1899 0.5000; N 0.0000 0.0000 0.0000; N 0.5000 0.5000 0.5000"}, "phonons": {"atoms_in_the_supercell": 48, "highest_in_cm⁻¹_with_no_LO–TO_splitting": 552, "zero_point_energy_in_eV_an_atom": 0.031, "entropy_at_298_K_in_J/K_a_mole_of_formula_units": 114.1}}, "doubts": ["All four functionals make solid Pd a weak ferromagnet, which the real metal isn't. The energies of formation count from that state.", "Some of these results are doubtful; see the notes after them."], "notes_on_the_results": {"doubts": ["2.6% of its modes are imaginary, down to 76i cm⁻¹, so either this structure would distort or the supercell or its k-mesh is too small. They count as 50 cm⁻¹, which makes its entropy doubtful."]}, "run_times": ["rev-vdW-DF2 relaxation of a crystal (6 atoms): 36 s on 16 vCPUs (Intel Xeon).", "rev-vdW-DF2 single point, with a search for lower electronic states (6 atoms): 26 s on 16 vCPUs (Intel Xeon).", "r²SCAN+rVV10 single point, with a search for lower electronic states (6 atoms): 48 s on 16 vCPUs (Intel Xeon).", "optB88-vdW single point, with a search for lower electronic states (6 atoms): 21 s on 16 vCPUs (AMD EPYC).", "RPBE single point, with a search for lower electronic states (6 atoms): 17 s on 16 vCPUs (AMD EPYC).", "rev-vdW-DF2 forces for phonopy's finite displacements, in the DFT code (48 atoms): 91 s on 16 vCPUs (AMD EPYC)."]}